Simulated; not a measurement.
{"formula": "Ca3Ac2Sb3O14", "space_group": "C2/m", "property": "plasma frequency and Fermi velocity", "method": {"name": "r²SCAN", "program": "The DFT code and BoltzTraP2 26.3.1", "known_error": "In our tests on 28 metals, its plasma frequencies missed the measured ones by 13% in the median and were mostly too high, most of all in the magnets Fe and FeSn, at 1.7 and 2.6 times the measured."}, "notes": ["BoltzTraP2 interpolated the bands from 476 irreducible k-points. The sums over the Fermi surface are at 300 K, without spin–orbit coupling. The plasma frequency is Drude's, unscreened. All electrons are taken to have one mean free path λ, which isn't calculated. Correlations that make electrons heavier are left out.", "These are the figures of the magnetic order that is given, and can change much with that order.", "The remaining notes are on the crystal's structure and ground state.", "Without a U, r²SCAN can turn an insulating oxide or halide with moments into a metal.", "r²SCAN can give a metal moments that are too large, or that the real one lacks, and can choose the wrong order."], "caution": "The crystal's structure or ground state is in some doubt; see the notes after the results.", "values": {"plasma_frequency_eV": 1.04, "rms_fermi_velocity_1e5_m_per_s": 1.59, "resistivity_times_mean_free_path_1e-16_ohm_m2": 77.5, "lowest_plasma_frequency_eV": 0.32, "highest_plasma_frequency_eV": 1.68, "resistivity_times_mean_free_path_along_best_axis_1e-16_ohm_m2": 32.2, "resistivity_times_mean_free_path_along_worst_axis_1e-16_ohm_m2": 750, "spin_polarisation_of_current_percent": -100}, "structure": {"cell": {"a": 13.115, "b": 7.647, "c": 7.579, "beta": 125.37}, "sites": [["Ca", "2a", 0, 0, 0], ["Ca", "2b", 0, 0.5, 0], ["Ca", "2c", 0, 0, 0.5], ["Ac", "4f", 0.25, 0.25, 0.5], ["Sb", "2d", 0, 0.5, 0.5], ["Sb", "4e", 0.25, 0.25, 0], ["O", "4i", 0.1164, 0, 0.3718], ["O", "4i", 0.195, 0, 0.9033], ["O", "4i", 0.4125, 0, 0.6388], ["O", "8j", 0.1163, 0.3025, 0.6833], ["O", "8j", 0.1333, 0.2607, 0.0794]], "relaxed_in": "r²SCAN", "starting_structure": "a guess, made by putting other elements into another crystal's structure, and relaxing or resizing it with learned potentials"}, "ground_state": {"method": "r²SCAN", "program": "dft", "energy_above_hull_meV_per_atom": 44, "magnetic_order": "ferromagnetic", "kind_of_order_is_decided_in_this_method": false}, "notes_on_the_results": {"notes": ["The plasma frequency is 1.68 eV along b, 0.59 at 4° from a and 0.32 at 4° from the normal to the ab plane, with a root mean square of 1.04.", "The resistivity times λ is 32.2 × 10⁻¹⁶ Ω m² along b, 158 at 2° from a and 750 at 2° from the normal to the ab plane, with a harmonic mean of 77.5.", "The mean plasma frequency is 0.04 eV for the majority spin and 1.04 eV for the minority spin, which add in squares. In these sums the two spins have 0.00 and 0.23 states per eV and atom. With one relaxation time, the current's spin polarisation is 100%, in favour of the minority spin.", "The remaining notes are on the crystal's structure and ground state.", "The magnetic order is undecided, since the lowest states are too close to rank with confidence.", "The ground state's Fermi level lies about 0.3 eV below a gap of about 2.8 eV, with 1 hole between them for every 22 atoms. A functional without exact exchange, or a high symmetry, can spread out a carrier that the real crystal traps."]}, "run_times": {"this_property": ["r²SCAN single point with band energies, 5 runs (22 atoms, 384 k-points, spin-polarised): from 3.0 min (bands at 68 k-points) to 4.1 min (bands at 320 k-points) on 16 vCPUs (Intel Xeon), summing to 18 min.", "BoltzTraP2, band interpolation and Boltzmann transport, 3 runs (22 atoms, 13 bands): from 5 s (68 irreducible k-points) to 5 s (476 irreducible k-points) on 4 vCPUs (AMD EPYC), summing to 15 s.", "Together these used 4.8 vCPU-hours."]}}